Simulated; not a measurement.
{"material": "amorphous Y₃₂Si₂₈Mg₂₇Al₁₃ oxide", "family": "silicate, aluminate and oxynitride glasses", "design": {"Al": 13, "Mg": 27, "Sr": 0, "La": 0, "Y": 32, "Sc": 0, "Ta": 0, "Ti": 0, "nitrogen": 0}, "nominal_atomic_percent": {"Y": 12.77, "Si": 11.18, "Mg": 10.78, "Al": 5.19, "O": 60.08}, "method": "One small cell of this glass, which a learned potential quenched from the melt. r²SCAN in the DFT code relaxed the atoms without spin, in a cell whose volume the potential had set, and HSE06 was run on the result. A gap lies between a cell's highest filled and lowest empty levels at Γ, so tail and defect states count. The formation energy is from the elements' crystals and O₂ and N₂ molecules, with no correction. The quench is many orders of magnitude faster than any real melt's, and the glass has no hydrogen or pores, so a deposited film may be denser or lighter. This composition may crystallise or unmix when it is really melted.", "check_against_measurements": "None of these values has been checked against measurements.", "atoms_in_the_cell": {"Al": 4, "Mg": 9, "O": 48, "Si": 9, "Y": 10}, "shows_crystalline_order": false, "formation_energy_ev_per_atom": -3.259, "r2scan_gap_ev": 4.589, "hse06_gap_ev": 5.657, "relaxation": {"converged": true, "steps": 5, "energy_change_ev": -0.053, "largest_force_left_ev_per_angstrom": 0.046}, "structure_from_the_learned_potential": {"cubic_cell_side_angstrom": 10.049, "positions_angstrom": {"Al": [[8.054, 8.972, 7.002], [0.265, 3.46, 6.906], [9.497, 6.23, 6.147], [6.608, 5.517, 5.842]], "Mg": [[5.588, 3.449, 8.994], [2.236, 0.2, 1.104], [7.73, 0.838, 4.039], [8.52, 3.77, 4.275], [0.828, 5.383, 3.564], [4.792, 8.001, 1.513], [6.122, 3.228, 2.403], [3.167, 3.268, 1.313], [8.818, 8.364, 4.192]], "O": [[6.564, 4.235, 7.077], [3.976, 7.487, 9.875], [0.294, 7.053, 4.773], [1.032, 1.791, 6.231], [4.143, 6.977, 2.998], [8.169, 5.552, 5.171], [2.718, 4.987, 0.461], [5.871, 1.424, 3.095], [6.318, 1.872, 7.901], [8.635, 7.342, 7.239], [5.021, 5.303, 9.033], [5.322, 5.219, 4.684], [1.623, 9.333, 6.222], [4.113, 2.283, 9.754], [1.583, 8.636, 2.111], [0.321, 3.973, 5.1], [6.731, 3.364, 0.499], [0.364, 6.257, 1.882], [1.222, 3.572, 2.572], [1.074, 3.06, 8.541], [9.384, 3.437, 0.736], [3.18, 1.717, 2.8], [2.764, 5.209, 4.291], [0.184, 5.204, 7.341], [1.141, 7.392, 9.737], [4.307, 9.898, 1.51], [7.806, 0.493, 0.298], [9.367, 0.058, 7.324], [8.767, 2.775, 7.549], [7.69, 4.541, 2.524], [0.69, 1.375, 1.238], [4.112, 9.719, 4.223], [7.82, 9.283, 2.79], [9.26, 8.466, 0.807], [7.412, 2.422, 5.33], [3.324, 3.28, 6.383], [8.238, 5.539, 9.94], [1.672, 0.227, 9.166], [8.955, 2.223, 3.089], [4.108, 9.913, 7.831], [5.841, 6.759, 6.78], [6.576, 8.267, 0.662], [7.326, 9.166, 5.41], [2.634, 6.021, 8.211], [4.469, 4.244, 2.465], [9.742, 0.018, 4.658], [3.424, 7.543, 6.059], [6.679, 9.014, 8.069]], "Si": [[3.602, 5.93, 9.544], [7.266, 2.743, 6.906], [7.862, 9.168, 1.199], [0.384, 0.287, 6.07], [4.445, 0.666, 2.961], [0.601, 7.689, 1.19], [0.034, 2.592, 2.028], [4.206, 5.452, 3.494], [7.967, 4.326, 0.934]], "Y": [[5.184, 8.88, 6.18], [9.7, 1.336, 9.271], [2.406, 8.4, 8.159], [2.229, 2.887, 4.543], [3.813, 5.423, 6.512], [0.641, 5.184, 9.506], [6.822, 6.87, 8.822], [2.304, 8.19, 4.336], [5.662, 0.389, 9.455], [2.853, 1.791, 8.005]]}}, "structure_relaxed_by_dft": {"cubic_cell_side_angstrom": 10.049, "positions_angstrom": {"Al": [[8.057, 8.975, 7.0], [0.256, 3.464, 6.919], [9.49, 6.238, 6.157], [6.61, 5.522, 5.832]], "Mg": [[5.593, 3.453, 9.005], [2.234, 0.196, 1.114], [7.746, 0.845, 4.022], [8.521, 3.766, 4.27], [0.83, 5.394, 3.562], [4.798, 7.988, 1.513], [6.119, 3.235, 2.407], [3.149, 3.274, 1.325], [8.817, 8.37, 4.178]], "O": [[6.545, 4.233, 7.064], [3.981, 7.475, 9.874], [0.3, 7.06, 4.784], [1.02, 1.797, 6.236], [4.142, 6.969, 2.995], [8.175, 5.553, 5.171], [2.718, 4.985, 0.458], [5.858, 1.431, 3.095], [6.302, 1.872, 7.891], [8.633, 7.35, 7.248], [5.012, 5.297, 9.042], [5.327, 5.221, 4.678], [1.628, 9.348, 6.235], [4.106, 2.286, 9.753], [1.586, 8.632, 2.107], [0.326, 3.983, 5.102], [6.73, 3.367, 0.506], [0.353, 6.265, 1.886], [1.234, 3.58, 2.569], [1.079, 3.057, 8.544], [9.391, 3.445, 0.743], [3.165, 1.699, 2.789], [2.767, 5.211, 4.306], [0.145, 5.199, 7.358], [1.142, 7.383, 9.737], [4.324, 9.892, 1.506], [7.797, 0.493, 0.298], [9.364, 0.071, 7.311], [8.752, 2.783, 7.553], [7.695, 4.525, 2.525], [0.701, 1.382, 1.232], [4.116, 9.723, 4.222], [7.811, 9.288, 2.782], [9.273, 8.482, 0.803], [7.415, 2.418, 5.325], [3.335, 3.273, 6.387], [8.229, 5.535, 9.947], [1.675, 0.222, 9.163], [8.98, 2.229, 3.099], [4.105, 9.884, 7.846], [5.836, 6.756, 6.776], [6.583, 8.264, 0.652], [7.336, 9.164, 5.41], [2.638, 6.015, 8.208], [4.457, 4.236, 2.469], [9.757, 0.008, 4.643], [3.419, 7.547, 6.055], [6.674, 9.001, 8.055]], "Si": [[3.594, 5.927, 9.541], [7.256, 2.742, 6.898], [7.868, 9.17, 1.191], [0.377, 0.299, 6.061], [4.442, 0.668, 2.955], [0.606, 7.692, 1.186], [0.048, 2.6, 2.029], [4.208, 5.446, 3.501], [7.964, 4.324, 0.936]], "Y": [[5.196, 8.879, 6.169], [9.722, 1.335, 9.27], [2.398, 8.392, 8.147], [2.222, 2.887, 4.566], [3.835, 5.422, 6.519], [0.634, 5.185, 9.521], [6.816, 6.861, 8.823], [2.299, 8.212, 4.35], [5.664, 0.368, 9.443], [2.868, 1.786, 8.004]]}}, "run_times": ["a learned potential's quench at 7 K/ps in LAMMPS, 4 melts to a run, 4 runs (398 to 401 atoms): 3,438 to 3,697 s each on 4 vCPUs (AMD EPYC).", "a learned potential's quench of 6 small cells in LAMMPS (80 atoms): 309 s on 4 vCPUs (AMD EPYC).", "r²SCAN relaxation, 6 runs (78 to 80 atoms): 32 to 63 s each on 16 vCPUs (Intel Xeon).", "r²SCAN single point, 6 runs (78 to 80 atoms): 8 to 15 s each on 16 vCPUs (Intel Xeon).", "HSE06 single point, 6 runs (78 to 80 atoms): 24 to 42 s each on 16 vCPUs (Intel Xeon)."]}